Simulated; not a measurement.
{"material": "4H SiC(11-20) on Pca2₁ ZrO₂(100)", "family": "junctions of semiconductors and insulators", "design": {"substrate": "ZrO2 Pca2_1", "film": "SiC 4H", "fit": 1}, "method": "One abrupt interface between two stoichiometric slabs in vacuum, at 0 K, with the film strained to the substrate. Indices are on the axes of each space group's standard setting. Each crystal was relaxed beforehand in r²SCAN+rVV10 in VASP. The learned potential PET-MAD ranked its faces and endings, and with D3 chose the arrangement, and but for magnetic metals and some other magnets set the film's thinning and inner displacements and each slab's far face, which DFT holds as they are. r²SCAN+rVV10 in our DFT code (PAW, 480 eV, dipole correction) relaxed up to 6 Å on each side of the interface, and the same atoms of each slab alone, for up to three pairs of endings. The values are those of the pair with the highest work of separation less the cost of its two cuts, which is the potential's less what the bare slabs gain in DFT. Band edges are those of the unstrained bulk crystals in HSE06, plus any spin–orbit shift from r²SCAN in VASP, lined up by the atoms' potentials in each slab's middle, and followed to the interface along any field there.", "check_against_measurements": {"summary": "The valence offsets were compared with published measurements on 103 pairs, whatever face was measured, and the conduction offsets on 40, many of them derived from measured gaps. They were 0.91 and 0.93 eV off (root mean square). Half of the valence offsets were within 0.38 eV, but 19 missed by over 1 eV, and the worst by 3.9 eV. Sorted afterwards, those with a face that is said to be made neutral by a partly filled plane, or with a warning of a field, did no better than predicting no change, and those with a gap of over 6 eV were about 1.2 eV off. The work and the dipole are unchecked. About a fifth of the library was added after this comparison: most of its magnets, ordered alloys and semimetals, every crystal of over 24 atoms, and those with Pr, Nd or a noble gas.", "properties": {"valence offset": {"bar": "missed, with a mean error in a change of 0.92 eV, against a bar of 0.35 and 1.76 for predicting no change", "least_change_taken_as_resolved": "0.95 eV"}, "conduction offset": {"bar": "missed, with a mean error in a change of 0.70 eV, against a bar of 0.35 and 1.42 for predicting no change", "least_change_taken_as_resolved": "0.95 eV"}}}, "warnings": ["Nothing tests how far the two crystals would react in time, or whether this interface could be grown. Other faces, endings or oxygen contents can give very different values."], "caution": "Some of these results are doubtful; see the notes after them.", "substrate": {"formula": "ZrO2", "space_group": "Pca2_1", "lattice_lengths_A": [5.272, 5.064, 5.085], "face": "(100)", "cells_in_the_ending": 1, "outer_planes_before_relaxing": "O, O at 0.5 Å, Zr at 1.1 Å, Zr at 1.4 Å (the cut goes through a plane of O₂, and leaves it partly filled, with O)", "on_the_relaxed_bare_face": "each element's outermost atom lies at a depth of 0.0 Å for O and 0.9 Å for Zr", "hse06_gap_eV": 5.5, "r2scan_rvv10_gap_without_spin_orbit_coupling_eV": 4.39, "spin_orbit_coupling_included": true, "bare_ionisation_energy_eV": 8.54, "bare_electron_affinity_eV": 3.04}, "film": {"formula": "SiC", "space_group": "P6_3mc (4H)", "lattice_lengths_A": [3.074, 3.074, 10.063], "face": "(11-20)", "cells_in_the_ending": 1, "outer_planes_before_relaxing": "Si₄C₄, Si₄C₄ at 1.5 Å", "on_the_relaxed_bare_face": "each element's outermost atom lies at a depth of 0.0 Å for C and 0.2 Å for Si", "note": "The lattice lengths are the unstrained crystal's, and the bare levels the strained film's.", "hse06_gap_eV": 3.14, "r2scan_rvv10_gap_without_spin_orbit_coupling_eV": 2.57, "spin_orbit_coupling_included": false, "bare_ionisation_energy_eV": 6.45, "bare_electron_affinity_eV": 3.31}, "fit": "1 cell of SiC(11-20) on 2 of ZrO₂(100), with [1-100] along [001], in 51.5 Å² and 180 atoms; the film is strained by +0.7% and −4.5% in the plane and +1.2% along its normal", "values": {"valence_offset_eV": 2.93, "conduction_offset_eV": 0.57, "work_of_separation_J_per_m2": 3.84, "shortest_distance_across_A": 1.67, "interface_dipole_eV": 0.84, "alignment": "staggered (type II), with the lower conduction edge in ZrO₂ and the higher valence edge in SiC"}, "standard_errors": {}, "definitions": {"valence_offset_eV": "The film's valence edge less the substrate's.", "conduction_offset_eV": "The film's conduction edge less the substrate's.", "work_of_separation_J_per_m2": "The energy to part the interface into two relaxed slabs, with the film still strained.", "shortest_distance_across_A": "The shortest distance between an atom of the substrate and one of the film.", "interface_dipole_eV": "How far joining raises the film's levels against the substrate's, from where a common vacuum level puts them."}, "search": ["the learned potential PET-MAD, with D3's dispersion, relaxed 32 placings, and has a work of separation of 3.97 J/m² for this one", "ZrO₂ ends, before relaxing and in one cell of its face, in O, O at 0.5 Å, Zr at 1.1 Å, Zr at 1.4 Å (the cut goes through a plane of O₂, and leaves it partly filled, with O)", "SiC ends, before relaxing and in one cell of its face, in Si₄C₄, Si₄C₄ at 1.5 Å"], "other_endings": [], "bonding": "shortest distance across 1.67 Å (Si–O, the film's atom first); contacts within 1.17 times their covalent radii and 0.7 Å of both atoms' shortest: Si–O 7.8 per nm² at 1.67–1.71 Å, C–Zr 7.8 per nm² at 2.28–2.40 Å", "structure": {"cell_A": [[0.0, 5.085, 0.0], [-10.128, 0.0, 0.0], [0.0, 0.0, 50.4]], "symbols": "O O Zr Zr O O O O Zr Zr O O O O Zr Zr O O O O Zr Zr O O O O Zr Zr O O O O Zr Zr O O O O Zr Zr O O O O Zr Zr O O O O Zr Zr O O O O Zr Zr O O O O Zr Zr O O O O Zr Zr O O O O Zr Zr O O O O Zr Zr O O Si Si Si Si C C C C Si Si Si Si C C C C Si Si Si Si C C C C Si Si Si Si C C C C Si Si Si Si C C C C Si Si Si Si C C C C Si Si Si Si C C C C Si Si Si Si C C C C Si Si Si Si C C C C Si Si Si Si C C C C Si Si Si Si C C C C Si Si Si Si C C C C", "substrate_atoms": 84, "positions_from_the_learned_potential_A": [[-10.1, 3.84, 7.16], [-2.56, 1.14, 7.34], [-3.85, 2.55, 8.11], [-1.23, 5.04, 8.27], [-2.32, 3.48, 8.96], [-4.97, 1.27, 9.22], [-4.95, 3.8, 9.76], [-2.3, 0.86, 10.09], [-1.21, 2.54, 10.71], [-3.87, 5.06, 10.99], [-2.86, 3.31, 11.59], [-0.18, 1.26, 12.01], [-0.18, 3.8, 12.33], [-2.89, 0.71, 12.8], [-3.88, 2.55, 13.34], [-1.18, 0.01, 13.66], [-2.17, 3.25, 14.2], [-4.87, 1.27, 14.72], [-4.87, 3.81, 14.91], [-2.17, 0.71, 15.44], [-1.18, 2.55, 15.97], [-3.88, 0.01, 16.3], [-2.89, 3.25, 16.83], [-0.19, 1.27, 17.36], [-0.19, 3.81, 17.54], [-2.89, 0.71, 18.07], [-3.88, 2.55, 18.61], [-1.18, 0.01, 18.93], [-2.17, 3.25, 19.47], [-4.87, 1.25, 19.99], [-4.86, 3.78, 20.23], [-2.2, 0.74, 20.69], [-1.17, 2.51, 21.21], [-3.9, 0.02, 21.55], [-2.65, 3.48, 22.37], [-0.21, 1.16, 22.73], [-0.1, 3.64, 22.63], [-2.85, 0.83, 23.22], [-3.93, 2.45, 23.95], [-1.41, 4.71, 23.9], [-1.93, 2.79, 24.78], [-4.74, 0.82, 24.94], [-5.04, 3.84, 7.16], [-7.62, 1.14, 7.34], [-8.91, 2.55, 8.11], [-6.3, 5.04, 8.27], [-7.39, 3.48, 8.96], [-10.03, 1.27, 9.22], [-10.02, 3.8, 9.76], [-7.36, 0.86, 10.09], [-6.28, 2.54, 10.71], [-8.94, 5.06, 10.99], [-7.92, 3.31, 11.59], [-5.24, 1.26, 12.01], [-5.25, 3.8, 12.33], [-7.95, 0.71, 12.8], [-8.95, 2.55, 13.34], [-6.24, 0.01, 13.66], [-7.24, 3.25, 14.2], [-9.93, 1.27, 14.72], [-9.93, 3.81, 14.91], [-7.24, 0.71, 15.44], [-6.24, 2.55, 15.97], [-8.95, 0.01, 16.3], [-7.95, 3.25, 16.83], [-5.26, 1.27, 17.36], [-5.26, 3.81, 17.54], [-7.95, 0.71, 18.07], [-8.95, 2.55, 18.61], [-6.24, 0.01, 18.93], [-7.24, 3.25, 19.47], [-9.95, 1.27, 20.03], [-9.91, 3.8, 20.16], [-7.29, 0.8, 20.68], [-6.28, 2.56, 21.24], [-8.97, 0.03, 21.56], [-7.7, 3.6, 22.31], [-5.25, 1.28, 22.56], [-5.1, 3.81, 22.89], [-7.91, 0.98, 23.2], [-8.99, 2.55, 23.94], [-6.41, 5.04, 23.96], [-7.02, 2.98, 24.71], [-9.58, 4.43, 24.84], [-8.89, 2.86, 42.99], [-3.82, 2.45, 43.0], [-6.38, 1.09, 42.97], [-1.31, 4.22, 42.97], [-7.16, 2.64, 43.24], [-2.1, 2.67, 43.24], [-4.65, 0.9, 43.17], [-9.71, 4.41, 43.17], [-9.03, 0.15, 41.68], [-3.97, 0.07, 41.68], [-6.49, 3.45, 41.7], [-1.43, 1.86, 41.7], [-7.15, 0.08, 41.65], [-2.09, 0.14, 41.65], [-4.61, 3.44, 41.65], [-9.68, 1.86, 41.65], [-9.02, 2.69, 40.07], [-3.96, 2.62, 40.07], [-6.49, 0.92, 40.07], [-1.42, 4.39, 40.07], [-7.13, 2.65, 40.1], [-2.07, 2.66, 40.1], [-4.6, 0.89, 40.09], [-9.66, 4.42, 40.09], [-9.02, 0.13, 38.53], [-3.96, 0.09, 38.53], [-6.49, 3.46, 38.54], [-1.43, 1.84, 38.54], [-7.14, 0.1, 38.53], [-2.08, 0.12, 38.53], [-4.6, 3.45, 38.53], [-9.66, 1.86, 38.53], [-9.02, 2.67, 36.98], [-3.96, 2.64, 36.98], [-6.49, 0.93, 36.98], [-1.43, 4.38, 36.98], [-7.14, 2.65, 36.98], [-2.07, 2.65, 36.98], [-4.6, 0.91, 36.98], [-9.66, 4.4, 36.98], [-9.02, 0.13, 35.42], [-3.96, 0.09, 35.42], [-6.49, 3.47, 35.43], [-1.43, 1.84, 35.42], [-7.14, 0.11, 35.43], [-2.07, 0.11, 35.42], [-4.6, 3.45, 35.42], [-9.66, 1.85, 35.42], [-9.02, 2.67, 33.87], [-3.96, 2.64, 33.87], [-6.49, 0.93, 33.87], [-1.43, 4.38, 33.87], [-7.14, 2.65, 33.87], [-2.07, 2.65, 33.87], [-4.6, 0.91, 33.87], [-9.66, 4.4, 33.87], [-9.02, 0.13, 32.31], [-3.96, 0.09, 32.31], [-6.49, 3.47, 32.31], [-1.43, 1.84, 32.31], [-7.14, 0.11, 32.31], [-2.07, 0.11, 32.31], [-4.6, 3.45, 32.31], [-9.66, 1.85, 32.31], [-9.02, 2.67, 30.75], [-3.96, 2.63, 30.76], [-6.49, 0.92, 30.76], [-1.42, 4.39, 30.75], [-7.14, 2.64, 30.77], [-2.07, 2.66, 30.76], [-4.6, 0.91, 30.77], [-9.66, 4.4, 30.77], [-9.02, 0.13, 29.21], [-3.95, 0.09, 29.22], [-6.49, 3.45, 29.22], [-1.42, 1.87, 29.2], [-7.14, 0.09, 29.22], [-2.07, 0.14, 29.2], [-4.59, 3.44, 29.2], [-9.66, 1.86, 29.2], [-9.04, 2.67, 27.61], [-3.95, 2.62, 27.62], [-6.48, 0.89, 27.64], [-1.43, 4.45, 27.6], [-7.15, 2.61, 27.7], [-2.07, 2.71, 27.65], [-4.59, 0.9, 27.69], [-9.67, 4.4, 27.67], [-8.97, 0.15, 26.16], [-3.94, 0.04, 26.18], [-6.47, 3.44, 26.22], [-1.39, 1.91, 26.12], [-7.13, 0.07, 26.14], [-2.09, 0.21, 26.04], [-4.59, 3.42, 26.06], [-9.65, 1.85, 26.05]], "relaxed_positions_A": [[-10.1, 3.84, 7.16], [-2.56, 1.14, 7.34], [-3.85, 2.55, 8.11], [-1.23, 5.04, 8.27], [-2.32, 3.48, 8.96], [-4.97, 1.27, 9.22], [-4.95, 3.8, 9.76], [-2.3, 0.86, 10.09], [-1.21, 2.54, 10.71], [-3.87, 5.06, 10.99], [-2.86, 3.31, 11.59], [-0.18, 1.26, 12.01], [-0.18, 3.8, 12.33], [-2.89, 0.71, 12.8], [-3.88, 2.55, 13.34], [-1.18, 0.01, 13.66], [-2.17, 3.25, 14.2], [-4.87, 1.27, 14.72], [-4.87, 3.81, 14.91], [-2.17, 0.71, 15.44], [-1.18, 2.55, 15.97], [-3.88, 0.01, 16.3], [-2.89, 3.25, 16.83], [-0.19, 1.27, 17.36], [-0.19, 3.81, 17.54], [-2.89, 0.71, 18.07], [-3.88, 2.55, 18.61], [-1.18, 0.01, 18.93], [-2.17, 3.25, 19.47], [-4.86, 1.25, 19.97], [-4.87, 3.78, 20.23], [-2.18, 0.73, 20.67], [-1.16, 2.5, 21.23], [-3.88, 0.01, 21.56], [-2.63, 3.48, 22.35], [-0.2, 1.14, 22.72], [-0.06, 3.62, 22.63], [-2.83, 0.82, 23.2], [-3.92, 2.45, 23.97], [-1.39, 4.71, 23.91], [-1.91, 2.78, 24.76], [-4.74, 0.82, 24.92], [-5.04, 3.84, 7.16], [-7.62, 1.14, 7.34], [-8.91, 2.55, 8.11], [-6.3, 5.04, 8.27], [-7.39, 3.48, 8.96], [-10.03, 1.27, 9.22], [-10.02, 3.8, 9.76], [-7.36, 0.86, 10.09], [-6.28, 2.54, 10.71], [-8.94, 5.06, 10.99], [-7.92, 3.31, 11.59], [-5.24, 1.26, 12.01], [-5.25, 3.8, 12.33], [-7.95, 0.71, 12.8], [-8.95, 2.55, 13.34], [-6.24, 0.01, 13.66], [-7.24, 3.25, 14.2], [-9.93, 1.27, 14.72], [-9.93, 3.81, 14.91], [-7.24, 0.71, 15.44], [-6.24, 2.55, 15.97], [-8.95, 0.01, 16.3], [-7.95, 3.25, 16.83], [-5.26, 1.27, 17.36], [-5.26, 3.81, 17.54], [-7.95, 0.71, 18.07], [-8.95, 2.55, 18.61], [-6.24, 0.01, 18.93], [-7.24, 3.25, 19.47], [-9.93, 1.27, 20.01], [-9.91, 3.81, 20.15], [-7.28, 0.8, 20.63], [-6.27, 2.55, 21.26], [-8.96, 0.02, 21.57], [-7.65, 3.65, 22.31], [-5.23, 1.28, 22.54], [-5.08, 3.8, 22.89], [-7.86, 1.04, 23.12], [-8.97, 2.55, 23.99], [-6.42, 5.05, 23.94], [-7.02, 2.98, 24.72], [-9.54, 4.45, 24.81], [-8.88, 2.87, 43.01], [-3.82, 2.46, 43.01], [-6.37, 1.1, 42.99], [-1.31, 4.23, 42.99], [-7.15, 2.65, 43.26], [-2.09, 2.68, 43.26], [-4.64, 0.91, 43.19], [-9.7, 4.42, 43.18], [-9.03, 0.16, 41.69], [-3.96, 0.08, 41.69], [-6.49, 3.46, 41.71], [-1.42, 1.87, 41.71], [-7.15, 0.09, 41.66], [-2.08, 0.15, 41.66], [-4.6, 3.45, 41.67], [-9.67, 1.88, 41.67], [-9.01, 2.7, 40.09], [-3.95, 2.63, 40.09], [-6.48, 0.93, 40.09], [-1.42, 4.4, 40.09], [-7.13, 2.66, 40.12], [-2.06, 2.67, 40.11], [-4.59, 0.9, 40.1], [-9.65, 4.43, 40.1], [-9.02, 0.14, 38.55], [-3.95, 0.1, 38.55], [-6.48, 3.47, 38.56], [-1.42, 1.85, 38.55], [-7.13, 0.12, 38.55], [-2.07, 0.13, 38.54], [-4.59, 3.46, 38.55], [-9.66, 1.87, 38.55], [-9.02, 2.68, 37.0], [-3.95, 2.65, 37.0], [-6.48, 0.94, 37.0], [-1.42, 4.39, 36.99], [-7.13, 2.66, 37.0], [-2.07, 2.66, 37.0], [-4.59, 0.92, 37.0], [-9.66, 4.41, 37.0], [-9.02, 0.14, 35.44], [-3.95, 0.11, 35.44], [-6.48, 3.48, 35.44], [-1.42, 1.85, 35.44], [-7.13, 0.12, 35.44], [-2.07, 0.12, 35.44], [-4.59, 3.46, 35.44], [-9.66, 1.86, 35.44], [-9.02, 2.68, 33.89], [-3.95, 2.65, 33.88], [-6.48, 0.94, 33.89], [-1.42, 4.39, 33.88], [-7.13, 2.66, 33.89], [-2.07, 2.66, 33.88], [-4.59, 0.92, 33.89], [-9.66, 4.41, 33.89], [-9.02, 0.14, 32.33], [-3.95, 0.11, 32.33], [-6.48, 3.48, 32.33], [-1.42, 1.85, 32.33], [-7.13, 0.12, 32.33], [-2.07, 0.12, 32.33], [-4.59, 3.46, 32.33], [-9.66, 1.86, 32.33], [-9.02, 2.68, 30.77], [-3.95, 2.64, 30.77], [-6.48, 0.93, 30.78], [-1.42, 4.4, 30.77], [-7.13, 2.66, 30.78], [-2.07, 2.68, 30.77], [-4.59, 0.92, 30.78], [-9.66, 4.41, 30.78], [-9.02, 0.14, 29.23], [-3.95, 0.1, 29.24], [-6.48, 3.47, 29.24], [-1.42, 1.87, 29.21], [-7.13, 0.11, 29.23], [-2.06, 0.15, 29.21], [-4.59, 3.45, 29.21], [-9.66, 1.87, 29.21], [-9.03, 2.68, 27.63], [-3.95, 2.63, 27.63], [-6.48, 0.91, 27.66], [-1.43, 4.45, 27.62], [-7.14, 2.62, 27.7], [-2.06, 2.72, 27.66], [-4.59, 0.91, 27.7], [-9.67, 4.41, 27.67], [-8.97, 0.15, 26.17], [-3.94, 0.05, 26.19], [-6.46, 3.46, 26.23], [-1.39, 1.91, 26.13], [-7.13, 0.08, 26.14], [-2.09, 0.21, 26.04], [-4.58, 3.42, 26.06], [-9.65, 1.86, 26.06]], "largest_force_eV_per_A": 0.062}, "notes_on_the_results": {"warnings": ["ZrO₂'s bare levels, and so the dipole, are those of its partly filled plane, and may be far from a real surface's. So may the line-up, where the crystals hardly bond.", "The joined cell has rearranged, moving an atom of O in ZrO₂ by 2.0 Å, and another search could end elsewhere."]}, "run_times": ["structure search with the learned potential PET-MAD and D3 (180 atoms): 380 s on 16 vCPUs (Intel Xeon).", "r²SCAN+rVV10 potentials and edges of a bulk crystal in our DFT code, 2 runs (8 to 12 atoms): 8 to 9 s each on 16 vCPUs (AMD EPYC, Intel Xeon).", "HSE06 band edges of a bulk crystal in our DFT code, 2 runs (8 to 12 atoms): 6 to 8 s each on 16 vCPUs (AMD EPYC).", "r²SCAN+rVV10 relaxation of a slab in our DFT code, 3 runs (84 to 180 atoms): 69 to 801 s each on 16 vCPUs (Intel Xeon).", "r²SCAN+rVV10 single point of a slab in our DFT code, 3 runs (84 to 180 atoms): 28 to 135 s each on 16 vCPUs (Intel Xeon)."]}